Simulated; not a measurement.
{"property": "segregation of a dopant, solute or vacancy to a planar fault", "host": "GaAs", "host_structure": "zinc-blende", "fault": "extrinsic stacking fault on (1 1 1)", "guest": "Y on a site of Ga, neutral", "series": ["Guests on sites of Ga at the extrinsic stacking fault on (1 1 1) in zinc-blende GaAs"], "definition": "A segregation energy is that of the cell with the guest at a site, less that with it at the reference, 11.1 Å from the fault's middle. A negative one means that the fault binds the guest. The record is for this charge alone, which needn't be the stable one.", "method": "r²SCAN in VASP 6.6.1, with plane waves and PAW, in a fixed periodic cell of 168 sites, in which the faults lie 23 Å apart and the guest 13.9 Å from its images. The learned potential PET-MAD, which knows no charge, relaxed 24 starts, with the guest or its neighbours pushed off each site. r²SCAN relaxed every atom, from each ideal site, shaken and without symmetry. It took the PAW files As, Ga and Y_sv, and our own optimiser moved the atoms. Any Bader charges are critic2's, on VASP's grid, and any moments are within the PAW spheres. The plane waves had a cutoff of 350 eV, with Gaussian smearing of 0.01 eV, and energies are taken to zero width. The k-mesh was 2×2×1, shifted off Γ. Each final structure was run with and without spin, unless it had closed shells and a gap of over 0.4 eV, and the lower state kept. HSE06 and PBEsol repeated the main sites as single points on r²SCAN's structures, at 350 and 350 eV. The structures were scaled by 1.002 for PBEsol, which brings the pure host to that functional's own volume. HSE06 began from r²SCAN's spin, at the one k-point (¼, ¼, ¼) and with a coarser grid for the orbitals, and its energies add r²SCAN's change from those to its own mesh and grid. There is no spin–orbit coupling, and no vibration or temperature. Neighbours are listed out to 3.00 Å, or to 1.22 times the nearest one's distance if that is more. The clean fault's and the perfect crystal's values are from smaller cells, with their own meshes and cutoffs.", "known_errors": "No segregation energy has been checked against a measurement. Wider or longer cells moved ten guests' energies by 0.003 eV (3%) on average, and at most by 0.019. A search with about three times the starts, and harder shakes, changed one of 32 cases drawn at random by over 0.01 eV: an interstitial H, by 0.08. None of those guests had a lone pair. Any checks and tests that are quoted were made in another program, our DFT code, on like cells. On 33 cases in semiconductors, the two programs' segregation energies differed on average by 0.005 eV (2%) in r²SCAN and 0.004 (2%) in HSE06, and at most by 0.04 of 1.5 eV.", "segregation_energy_on_the_site_nearest_the_fault's_middle_eV": {"r2SCAN": -0.129, "HSE06": -0.115, "PBEsol": -0.12}, "sites": [{"height_ang": -1.23, "segregation_energy_eV": {"r2SCAN": -0.129, "HSE06": -0.115, "PBEsol": -0.12}, "r2SCAN": {"without_the_guest": {"stacking": "cubic", "neighbours_ang": "4 As at 2.456"}, "neighbours_ang": "3 As at 2.716, 1 As at 2.747", "move_off_the_site_ang": 0.16, "bader_charge_e": 1.8, "gap_on_a_mesh_that_misses_the_band_edges_eV": 1.73}}, {"height_ang": 2.05, "segregation_energy_eV": {"r2SCAN": -0.079, "HSE06": -0.071, "PBEsol": -0.079}, "r2SCAN": {"without_the_guest": {"stacking": "hexagonal", "neighbours_ang": "3 As at 2.458, 1 As at 2.470"}, "neighbours_ang": "4 As at 2.715", "move_off_the_site_ang": 0.03, "bader_charge_e": 1.8, "gap_on_a_mesh_that_misses_the_band_edges_eV": 1.74}}, {"height_ang": -4.52, "segregation_energy_eV": {"r2SCAN": -0.082}, "r2SCAN": {"without_the_guest": {"stacking": "hexagonal", "neighbours_ang": "3 As at 2.458, 1 As at 2.469"}, "neighbours_ang": "3 As at 2.714, 1 As at 2.716", "move_off_the_site_ang": 0.02, "bader_charge_e": 1.8, "gap_on_a_mesh_that_misses_the_band_edges_eV": 1.75}}, {"height_ang": 5.34, "segregation_energy_eV": {"r2SCAN": -0.126}, "r2SCAN": {"without_the_guest": {"stacking": "cubic", "neighbours_ang": "4 As at 2.457"}, "neighbours_ang": "3 As at 2.716, 1 As at 2.748", "move_off_the_site_ang": 0.14, "bader_charge_e": 1.8, "gap_on_a_mesh_that_misses_the_band_edges_eV": 1.73}}, {"height_ang": 8.61, "segregation_energy_eV": {"r2SCAN": -0.003}, "r2SCAN": {"without_the_guest": {"stacking": "cubic", "neighbours_ang": "4 As at 2.456"}, "neighbours_ang": "4 As at 2.715", "move_off_the_site_ang": 0.01, "bader_charge_e": 1.8, "gap_on_a_mesh_that_misses_the_band_edges_eV": 1.72}}, {"height_ang": -11.07, "role": "the reference", "stands_at_eV": 0.0, "r2SCAN": {"without_the_guest": {"stacking": "cubic", "neighbours_ang": "4 As at 2.456"}, "neighbours_ang": "4 As at 2.714", "move_off_the_site_ang": 0.01, "bader_charge_e": 1.8, "gap_on_a_mesh_that_misses_the_band_edges_eV": 1.72}}], "change_in_the_fault's_energy_for_each_percent_of_those_sites_mJ_per_m2": {"about": "It's an estimate for dilute guests spread at random, with no segregation. One part sums the energies on the 4 atomic planes of Ga nearest the fault, and is uncertain by about 0.2, from the reference alone. The other is from the fault's own stress, as each per cent changes the lattice by +0.154%, taken as alike along all axes.", "r2SCAN": -3.8, "its_parts": {"from_the_sites": -4.8}}, "relaxation_volume_at_the_reference_from_the_cell's_pressure_r2SCAN_ang3": 21.1, "clean_fault_r2SCAN": {"energy_mJ_per_m2": 49.5, "expansion_along_the_normal_ang": 0.04, "volume_for_each_site_ang3": 22.85}, "perfect_crystal_r2SCAN": {"space_group": "F-43m (216)", "unstrained_cell_to_which_the_indices_refer": {"a_ang": 5.672, "b_ang": 5.672, "c_ang": 5.672, "alpha": 90.0, "beta": 90.0, "gamma": 90.0}, "bulk_modulus_at_fixed_shape_and_sites_GPa": 74, "unstrained_gap_on_its_own_denser_mesh_eV": 0.98}, "structures_r2SCAN": {"about": "The atoms are those nearest the guest, in Å from it, with z along the fault's normal.", "cell_ang": [[12.032, -6.947, 0.0], [0.0, 13.893, 0.0], [0.0, 0.0, 22.962]], "at_a_height_of_-1.23_ang": ["Y 0.000 0.000 0.000", "As -2.255 -1.312 -0.755", "As 0.009 2.609 -0.754", "As 2.262 -1.305 -0.749", "As 0.008 -0.005 2.747", "As 0.009 -0.005 -3.895", "Ga -2.057 -1.196 -3.182", "Ga 0.007 2.380 -3.182", "Ga 2.073 -1.196 -3.177", "Ga -4.087 -0.012 0.164", "Ga -2.034 3.546 0.163", "Ga -2.046 -3.548 0.165", "Ga 2.050 3.547 0.165", "Ga 2.060 -3.544 0.164", "Ga 4.100 -0.011 0.165", "Ga -2.008 1.160 3.481", "Ga 2.022 1.160 3.480", "Ga 0.007 -2.332 3.481"], "at_the_reference": ["Y 0.000 0.000 0.000", "As 2.211 1.272 -0.924", "As 0.006 -2.550 -0.925", "As -2.208 1.276 -0.926", "As 0.004 -0.001 2.716", "Ga -4.075 0.010 -0.020", "Ga -2.025 -3.537 -0.020", "Ga -2.045 3.526 -0.020", "Ga 2.052 3.524 -0.019", "Ga -2.033 -1.177 3.334", "Ga 0.004 2.352 3.334", "Ga 2.035 -3.538 -0.018", "Ga 4.081 0.008 -0.018", "Ga 2.042 -1.178 3.335", "Ga -2.048 1.184 -3.352", "Ga 2.051 1.183 -3.352", "Ga 0.002 -2.366 -3.352"]}, "run_times": ["r²SCAN relaxation of the perfect crystal, in VASP (2 atoms): 119 s on 16 vCPUs (AMD EPYC).", "r²SCAN relaxation of a fault, with single points of it and of the perfect crystal, in VASP (14 atoms): 444 s on 32 vCPUs (AMD EPYC).", "a search of a guest's sites and forms on the learned potential PET-MAD (168 atoms): 163 s on 16 vCPUs (AMD EPYC).", "r²SCAN runs of the wide cell without a guest, in VASP, 2 runs (168 atoms): 503 to 2,397 s each on 32 vCPUs (AMD EPYC).", "r²SCAN relaxation and single point of a guest at one site, in VASP, 6 runs (168 atoms): 1,292 to 2,043 s each on 32 vCPUs (AMD EPYC).", "HSE06 single points on r²SCAN's structures, in VASP, 3 runs (168 atoms): 2,158 to 2,753 s each on 32 vCPUs (AMD EPYC).", "PBEsol search for the perfect crystal's volume, in VASP (2 atoms): 22 s on 16 vCPUs (Intel Xeon).", "PBEsol single points on r²SCAN's structures, in VASP, 3 runs (168 atoms): 200 to 306 s each on 32 vCPUs (AMD EPYC)."]}